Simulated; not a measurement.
{"series": "Adsorption of compounds of Zr on bare AlN(10-10)", "what_changes": "the ligands", "about": "These values are gathered from the members' own records, and the series may have further members that aren't given here. A pair of members is compared in the methods that have both. The methods disagree on it if two put it in opposite orders, each by more than any stated margin, and it's otherwise too close to tell if one is within that margin. Signs are counted likewise. A percentage is null where the mean size is within the margin. Agreement between methods doesn't show that they're right.", "quantities": [{"quantity": "adsorption energy, in eV", "methods_and_checks": ["Plane-wave PAW DFT, with one adsorbate in a periodic slab's cell. A learned potential proposed the poses, r²SCAN+rVV10 relaxed the best, and the other functionals took its lowest structure, which they relaxed again on metals and left as it was elsewhere, so another form may be lower in them. Each value is for the lowest structure found in which the adsorbate stays whole, counted from the clean slab and the free adsorbate, and is negative for binding. A member that reacted in every start, or in effect in its lowest structure, is missing. Reactions weren't searched for and no barrier was calculated, so a member with no remark on a lower product may be only metastable too. Members can also differ in their cell, as each one's coverage shows, and unlike surfaces in their slab's thickness and in how fully they're ended."], "members": [{"member": "ZrCl4", "note": "1.1 per nm²; Zr bonded to the surface's N at 2.09 Å; its class is unchecked against measurements", "r²SCAN+rVV10": -5.33, "rev-vdW-DF2": -4.86, "RPBE-D3": -4.86, "HSE06-D3": -5.85, "ωB97M-V": -5.47}, {"member": "ZrCp(NMe2)3", "note": "0.6 per nm²; Zr bonded to the surface's N at 2.24 Å, with 2 Zr–N bonds much stretched; the search also met a lower product of a reaction, at -5.29 eV in r²SCAN+rVV10; its class is unchecked against measurements; its own record has a doubt", "r²SCAN+rVV10": -4.41, "rev-vdW-DF2": -3.93, "RPBE-D3": -4.07, "HSE06-D3": -4.87, "ωB97M-V": -4.76}, {"member": "Zr(NEtMe)4", "note": "0.6 per nm²; Zr bonded to the surface's N at 2.22 Å, with 2 Zr–N bonds much stretched; its class is unchecked against measurements; its own record has a doubt", "r²SCAN+rVV10": -5.89, "rev-vdW-DF2": -5.24, "RPBE-D3": -5.32, "HSE06-D3": -6.45, "ωB97M-V": -6.27}], "agreement": {"margin": 0.05, "all methods": {"on_each_member's_sign": {"agree": 3, "disagree": 0}, "on_each_pair's_order": {"agree": 3, "disagree": 0}}, "rev-vdW-DF2 against r²SCAN+rVV10": {"on_each_member's_sign": {"agree": 3, "disagree": 0}, "on_each_pair's_order": {"agree": 3, "disagree": 0}, "mean_difference": 0.533, "mean_absolute_difference_as_percent_of_the_mean_size": 10.2, "mean_absolute_difference_in_changes_between_members_as_percent_of_their_mean_size": 12.2}, "RPBE-D3 against r²SCAN+rVV10": {"on_each_member's_sign": {"agree": 3, "disagree": 0}, "on_each_pair's_order": {"agree": 3, "disagree": 0}, "mean_difference": 0.46, "mean_absolute_difference_as_percent_of_the_mean_size": 8.8, "mean_absolute_difference_in_changes_between_members_as_percent_of_their_mean_size": 15.5}, "HSE06-D3 against r²SCAN+rVV10": {"on_each_member's_sign": {"agree": 3, "disagree": 0}, "on_each_pair's_order": {"agree": 3, "disagree": 0}, "mean_difference": -0.513, "mean_absolute_difference_as_percent_of_the_mean_size": 9.9, "mean_absolute_difference_in_changes_between_members_as_percent_of_their_mean_size": 6.8}, "ωB97M-V against r²SCAN+rVV10": {"on_each_member's_sign": {"agree": 3, "disagree": 0}, "on_each_pair's_order": {"agree": 3, "disagree": 0}, "mean_difference": -0.29, "mean_absolute_difference_as_percent_of_the_mean_size": 5.6, "mean_absolute_difference_in_changes_between_members_as_percent_of_their_mean_size": 16.2}}}]}